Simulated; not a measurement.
{"material": "R-3c Fe₂O₃(0001) on R-3m Sb₂Te₃(0001)", "family": "junctions of semiconductors and insulators", "design": {"substrate": "Sb2Te3", "film": "Fe2O3", "fit": 1}, "method": "One abrupt interface between two stoichiometric slabs in vacuum, at 0 K, with the film strained to the substrate. Indices are on the axes of each space group's standard setting. Each crystal was relaxed beforehand in r²SCAN+rVV10 in VASP. The learned potential PET-MAD ranked its faces and endings, and with D3 chose the arrangement, and but for magnetic metals and some other magnets set the film's thinning and inner displacements and each slab's far face, which DFT holds as they are. r²SCAN+rVV10 in our DFT code (PAW, 480 eV, dipole correction) relaxed up to 6 Å on each side of the interface, and the same atoms of each slab alone, for up to three pairs of endings. The values are those of the pair with the highest work of separation less the cost of its two cuts, which is the potential's less what the bare slabs gain in DFT. Band edges are those of the unstrained bulk crystals in HSE06, plus any spin–orbit shift, lined up by the atoms' potentials in each slab's middle, and followed to the interface along any field there. The spin–orbit shifts of Sb₂Te₃ are HSE06's own, on that build. They're how far the whole zone's edges move, against the mean potential, when the coupling is turned on.", "check_against_measurements": {"summary": "The valence offsets were compared with published measurements on 103 pairs, whatever face was measured, and the conduction offsets on 40, many of them derived from measured gaps. They were 0.91 and 0.93 eV off (root mean square). Half of the valence offsets were within 0.38 eV, but 19 missed by over 1 eV, and the worst by 3.9 eV. Sorted afterwards, those with a face that is said to be made neutral by a partly filled plane, or with a warning of a field, did no better than predicting no change, and those with a gap of over 6 eV were about 1.2 eV off. The work and the dipole are unchecked. About a fifth of the library was added after this comparison: most of its magnets, ordered alloys and semimetals, every crystal of over 24 atoms, and those with Pr, Nd or a noble gas.", "properties": {"valence offset": {"bar": "missed, with a mean error in a change of 0.92 eV, against a bar of 0.35 and 1.76 for predicting no change", "least_change_taken_as_resolved": "0.95 eV"}, "conduction offset": {"bar": "missed, with a mean error in a change of 0.70 eV, against a bar of 0.35 and 1.42 for predicting no change", "least_change_taken_as_resolved": "0.95 eV"}}}, "known_limit": "Our DFT code often warns that a k-mesh, which is shifted off Γ, lacks the crystal's symmetry. For 107 bulk crystals with that warning, the HSE06 gaps were within 0.1 eV of VASP's. Its effect on the slabs is untested.", "warnings": ["HSE06 can miss a magnet's gap by over 1 eV. It makes those of iron(III)'s and chromium(III)'s oxides too wide, and those of manganese(II)'s compounds too narrow.", "Nothing tests how far the two crystals would react in time, or whether this interface could be grown. Other faces, endings or oxygen contents can give very different values."], "caution": "Some of these results are doubtful; see the notes after them.", "substrate": {"formula": "Sb2Te3", "space_group": "R-3m", "lattice_lengths_A": [4.282, 4.282, 31.137], "face": "(0001)", "cells_in_the_ending": 1, "outer_planes_before_relaxing": "Te, Sb at 1.7 Å", "on_the_relaxed_bare_face": "each element's outermost atom lies at a depth of 0.0 Å for Te and 1.7 Å for Sb", "hse06_gap_eV": null, "r2scan_rvv10_gap_without_spin_orbit_coupling_eV": 0.32, "spin_orbit_coupling_included": true, "bare_ionisation_energy_eV": null, "bare_electron_affinity_eV": null}, "film": {"formula": "Fe2O3", "space_group": "R-3c", "lattice_lengths_A": [4.993, 4.993, 13.698], "face": "(0001)", "cells_in_the_ending": 1, "outer_planes_before_relaxing": "Fe, O₃ at 0.8 Å, Fe at 1.7 Å, Fe at 2.3 Å", "on_the_relaxed_bare_face": "each element's outermost atom lies at a depth of 0.0 Å for Fe and 0.4 Å for O", "space_group_note": "The group is that without the spins. The cell was relaxed in a magnetic order of lower symmetry.", "note": "The lattice lengths are the unstrained crystal's, and the bare levels the strained film's.", "hse06_gap_eV": 3.42, "r2scan_rvv10_gap_without_spin_orbit_coupling_eV": 1.54, "spin_orbit_coupling_included": false, "bare_ionisation_energy_eV": 5.63, "bare_electron_affinity_eV": 2.21}, "fit": "3 cells of Fe₂O₃(0001) on 4 of Sb₂Te₃(0001), with [01-10] along [1-210], in 63.5 Å² and 210 atoms; the film is strained by −1.0% and −1.0% in the plane and +0.5% along its normal", "values": {"valence_offset_eV": null, "conduction_offset_eV": null, "work_of_separation_J_per_m2": 0.61, "shortest_distance_across_A": 2.76, "interface_dipole_eV": 0.11, "alignment": null}, "standard_errors": {}, "definitions": {"valence_offset_eV": "The film's valence edge less the substrate's.", "conduction_offset_eV": "The film's conduction edge less the substrate's.", "work_of_separation_J_per_m2": "The energy to part the interface into two relaxed slabs, with the film still strained.", "shortest_distance_across_A": "The shortest distance between an atom of the substrate and one of the film.", "interface_dipole_eV": "How far joining raises the film's levels against the substrate's, from where a common vacuum level puts them."}, "search": ["the learned potential PET-MAD, with D3's dispersion, relaxed 32 placings, and has a work of separation of 0.42 J/m² for this one", "Sb₂Te₃ ends, before relaxing and in one cell of its face, in Te, Sb at 1.7 Å", "Fe₂O₃ ends, before relaxing and in one cell of its face, in Fe, O₃ at 0.8 Å, Fe at 1.7 Å, Fe at 2.3 Å", "the potential has no spin, and was given Ga in place of Fe"], "other_endings": [], "bonding": "shortest distance across 2.76 Å (Fe–Te, the film's atom first); contacts within 1.17 times their covalent radii and 0.7 Å of both atoms' shortest: Fe–Te 4.7 per nm² at 2.76–2.98 Å", "magnetism": ["bulk Fe₂O₃ is antiferromagnetic, with 3.9 µB on Fe, which came lowest from 10 collinear starts in VASP's r²SCAN before it was relaxed, by 102 meV for each magnetic atom; longer and non-collinear orders weren't tried, and the real crystal's may differ", "in our DFT code's spheres, which differ from VASP's, its magnetic atoms nearest the interface have 3.3 µB on Fe, against 3.3 µB on Fe at the bare face; inside the slab they have 3.7 µB on Fe", "Fe₂O₃'s cells are counted as magnetic ones, and its slab's moments needn't cancel", "with spins started as in the bulk, the joined cell has 0.0 µB, and its parts 0.0"], "moments_of_the_structures_atoms_bohr_magnetons": [-0.0, -0.0, 0.0, -0.0, 0.0, 0.0, -0.0, 0.0, -0.0, 0.0, 0.01, -0.0, 0.02, -0.0, 0.0, -0.0, -0.0, 0.0, -0.0, 0.0, 0.0, -0.0, 0.0, -0.0, 0.0, 0.01, -0.0, 0.02, 0.01, 0.0, -0.0, -0.0, 0.0, -0.0, 0.0, 0.0, -0.0, 0.0, -0.0, 0.0, 0.01, -0.0, 0.02, 0.01, 0.01, -0.0, -0.0, 0.0, -0.0, 0.0, 0.0, -0.0, 0.0, -0.0, 0.0, 0.01, -0.0, 0.01, 0.0, 0.01, 3.3, -0.01, -0.01, -0.01, -3.61, -3.73, 0.03, 0.03, 0.03, 3.65, 3.69, 0.0, 0.0, 0.0, -3.67, -3.68, -0.0, -0.0, -0.0, 3.69, 3.69, 0.0, 0.0, 0.0, -3.68, -3.68, -0.0, -0.0, -0.0, 3.69, 3.69, 0.0, 0.0, 0.0, -3.68, -3.68, -0.0, 0.0, -0.0, 3.69, 3.67, 0.01, 0.01, 0.0, -3.69, -3.62, 0.02, 0.02, 0.03, 3.28, 3.3, -0.01, -0.01, -0.01, -3.61, -3.73, 0.03, 0.03, 0.03, 3.66, 3.69, 0.0, 0.0, 0.0, -3.67, -3.68, -0.0, -0.0, -0.0, 3.69, 3.69, 0.0, 0.0, 0.0, -3.68, -3.68, -0.0, -0.0, -0.0, 3.69, 3.69, 0.0, 0.0, 0.0, -3.68, -3.68, -0.0, -0.0, -0.0, 3.69, 3.67, 0.01, 0.01, 0.02, -3.72, -3.63, 0.01, 0.02, 0.02, 3.29, 3.3, -0.01, -0.01, -0.01, -3.61, -3.73, 0.03, 0.03, 0.03, 3.65, 3.69, 0.0, 0.0, 0.0, -3.67, -3.68, -0.0, -0.0, -0.0, 3.69, 3.69, 0.0, 0.0, 0.0, -3.68, -3.68, -0.0, -0.0, -0.0, 3.69, 3.69, 0.0, 0.0, 0.0, -3.68, -3.68, -0.0, -0.0, 0.0, 3.69, 3.67, 0.01, 0.01, 0.01, -3.72, -3.6, 0.0, -0.0, -0.0, 3.28], "structure": {"cell_A": [[8.564, 0.0, 0.0], [-4.282, 7.417, 0.0], [0.0, 0.0, 64.8]], "symbols": "Te Sb Te Sb Te Te Sb Te Sb Te Te Sb Te Sb Te Te Sb Te Sb Te Te Sb Te Sb Te Te Sb Te Sb Te Te Sb Te Sb Te Te Sb Te Sb Te Te Sb Te Sb Te Te Sb Te Sb Te Te Sb Te Sb Te Te Sb Te Sb Te Fe O O O Fe Fe O O O Fe Fe O O O Fe Fe O O O Fe Fe O O O Fe Fe O O O Fe Fe O O O Fe Fe O O O Fe Fe O O O Fe Fe O O O Fe Fe O O O Fe Fe O O O Fe Fe O O O Fe Fe O O O Fe Fe O O O Fe Fe O O O Fe Fe O O O Fe Fe O O O Fe Fe O O O Fe Fe O O O Fe Fe O O O Fe Fe O O O Fe Fe O O O Fe Fe O O O Fe Fe O O O Fe Fe O O O Fe Fe O O O Fe Fe O O O Fe Fe O O O Fe Fe O O O Fe", "substrate_atoms": 60, "positions_from_the_learned_potential_A": [[0.0, 0.0, 6.51], [2.15, 1.24, 8.2], [0.0, 2.47, 10.17], [2.14, 3.71, 12.14], [2.14, 1.24, 13.84], [0.0, 2.47, 16.87], [0.0, 0.0, 18.57], [2.14, 1.24, 20.54], [-0.0, 2.47, 22.52], [2.14, 3.71, 24.22], [2.14, 1.24, 27.25], [0.0, 2.47, 28.95], [0.04, 0.02, 30.95], [2.04, 1.18, 32.88], [-0.02, 2.44, 34.58], [-2.14, 3.71, 6.51], [0.0, 4.95, 8.2], [-2.14, 6.18, 10.17], [-0.0, 7.42, 12.14], [-0.0, 4.94, 13.84], [-2.14, 6.18, 16.87], [-2.14, 3.71, 18.57], [-0.0, 4.94, 20.54], [-2.14, 6.18, 22.52], [-0.0, 7.42, 24.22], [0.0, 4.94, 27.25], [-2.14, 6.18, 28.95], [6.39, 3.7, 30.92], [0.0, 4.97, 32.87], [-2.15, 6.18, 34.59], [4.29, 0.0, 6.51], [6.43, 1.24, 8.2], [4.28, 2.47, 10.17], [6.42, 3.71, 12.14], [6.42, 1.24, 13.84], [4.28, 2.47, 16.87], [4.28, 0.0, 18.57], [6.42, 1.24, 20.54], [4.28, 2.47, 22.52], [6.42, 3.71, 24.22], [6.42, 1.24, 27.25], [4.28, 2.47, 28.95], [-0.0, 7.4, 30.91], [6.41, 1.29, 32.94], [4.38, 2.53, 34.63], [2.15, 3.71, 6.51], [4.29, 4.95, 8.2], [2.14, 6.18, 10.17], [4.28, 7.42, 12.14], [4.28, 4.94, 13.84], [2.14, 6.18, 16.87], [2.14, 3.71, 18.57], [4.28, 4.94, 20.54], [2.14, 6.18, 22.52], [4.28, 7.42, 24.22], [4.28, 4.94, 27.25], [2.14, 6.18, 28.95], [2.13, 3.71, 30.9], [4.35, 4.9, 32.92], [2.08, 6.17, 34.55], [3.93, 5.83, 58.29], [2.43, 1.82, 58.13], [3.87, 4.07, 58.14], [1.2, 4.18, 58.13], [5.35, 3.36, 57.23], [2.5, 3.35, 56.88], [5.36, 4.88, 55.88], [4.03, 2.6, 55.88], [6.68, 2.58, 55.88], [3.93, 0.88, 55.02], [5.35, 3.35, 54.46], [3.92, 4.34, 53.62], [0.94, 4.09, 53.63], [-1.64, 4.11, 53.62], [2.5, 3.35, 52.78], [3.93, 5.83, 52.17], [2.51, 4.84, 51.32], [1.21, 2.62, 51.32], [3.78, 2.6, 51.32], [5.36, 3.36, 50.49], [2.5, 3.35, 49.86], [5.34, 1.87, 49.03], [-1.92, 4.09, 49.03], [4.07, 4.11, 49.03], [3.93, 0.88, 48.19], [5.35, 3.35, 47.58], [3.94, 2.37, 46.73], [2.64, 5.09, 46.73], [5.21, 5.08, 46.73], [2.5, 3.36, 45.9], [3.93, 5.83, 45.27], [2.49, 1.87, 44.44], [3.79, 4.09, 44.44], [1.22, 4.11, 44.44], [5.35, 3.35, 43.6], [2.5, 3.35, 42.99], [5.37, 4.84, 42.14], [4.06, 2.62, 42.14], [6.64, 2.6, 42.14], [3.93, 0.88, 41.32], [5.36, 3.35, 40.74], [3.92, 4.31, 39.91], [0.96, 4.11, 39.89], [-1.66, 4.13, 39.88], [2.5, 3.36, 38.92], [3.93, 5.82, 38.54], [2.57, 4.88, 37.66], [1.14, 2.64, 37.64], [3.8, 2.53, 37.7], [5.35, 3.34, 37.34], [-0.35, 3.35, 58.29], [2.43, 6.76, 58.13], [-0.42, 1.59, 58.14], [5.48, 1.71, 58.13], [1.07, 0.88, 57.23], [6.78, 0.88, 56.88], [1.08, 2.41, 55.88], [8.31, 0.13, 55.88], [2.39, 0.11, 55.88], [3.93, 5.83, 55.02], [1.07, 0.88, 54.46], [-0.37, 1.87, 53.62], [5.22, 1.61, 53.63], [2.65, 1.63, 53.62], [6.78, 0.88, 52.78], [-0.36, 3.35, 52.17], [6.79, 2.37, 51.32], [5.49, 0.15, 51.32], [8.06, 0.13, 51.32], [1.07, 0.88, 50.49], [6.78, 0.88, 49.86], [-3.22, 6.81, 49.03], [2.36, 1.61, 49.03], [-0.21, 1.63, 49.03], [3.93, 5.83, 48.19], [1.07, 0.88, 47.58], [3.94, 7.31, 46.73], [6.92, 2.62, 46.73], [0.93, 2.6, 46.73], [6.78, 0.88, 45.9], [-0.35, 3.35, 45.27], [2.49, 6.81, 44.44], [-0.49, 1.61, 44.44], [5.5, 1.63, 44.44], [1.07, 0.88, 43.6], [6.78, 0.88, 42.99], [1.08, 2.37, 42.14], [8.35, 0.15, 42.14], [2.35, 0.13, 42.14], [3.92, 5.82, 41.31], [1.07, 0.88, 40.75], [-0.36, 1.82, 39.87], [5.26, 1.63, 39.9], [2.6, 1.65, 39.9], [6.78, 0.88, 38.88], [-0.36, 3.37, 38.53], [6.85, 2.43, 37.62], [5.41, 0.18, 37.63], [8.07, 0.04, 37.6], [1.06, 0.88, 37.51], [3.93, 0.88, 58.29], [-1.85, 4.29, 58.13], [-0.42, 6.54, 58.14], [-3.08, 6.65, 58.13], [1.07, 5.83, 57.23], [-1.78, 5.83, 56.88], [1.08, 7.35, 55.88], [-0.25, 5.07, 55.88], [2.39, 5.06, 55.88], [-0.35, 3.35, 55.02], [1.07, 5.83, 54.46], [-0.37, 6.81, 53.62], [-3.35, 6.56, 53.63], [2.65, 6.58, 53.62], [-1.78, 5.83, 52.78], [3.93, 0.88, 52.17], [-1.77, 7.31, 51.32], [5.49, 5.09, 51.32], [-0.5, 5.08, 51.32], [1.07, 5.83, 50.49], [-1.78, 5.83, 49.86], [1.06, 4.34, 49.03], [2.36, 6.56, 49.03], [-0.21, 6.58, 49.03], [-0.36, 3.35, 48.19], [1.07, 5.83, 47.58], [-0.34, 4.84, 46.73], [2.64, 0.15, 46.73], [5.21, 0.13, 46.73], [-1.78, 5.83, 45.9], [3.93, 0.88, 45.27], [-1.79, 4.34, 44.44], [-0.49, 6.56, 44.44], [-3.06, 6.58, 44.44], [1.07, 5.83, 43.6], [-1.78, 5.83, 42.99], [1.08, 7.31, 42.14], [-0.22, 5.09, 42.14], [2.35, 5.08, 42.14], [-0.35, 3.36, 41.31], [1.08, 5.83, 40.74], [-0.37, 6.76, 39.89], [-3.3, 6.59, 39.86], [2.62, 6.6, 39.89], [-1.77, 5.82, 38.87], [3.93, 0.87, 38.57], [-1.71, 7.37, 37.62], [5.42, 5.1, 37.61], [-0.46, 5.01, 37.58], [1.1, 5.84, 37.33]], "relaxed_positions_A": [[0.0, 0.0, 6.51], [2.15, 1.24, 8.2], [0.0, 2.47, 10.17], [2.14, 3.71, 12.14], [2.14, 1.24, 13.84], [0.0, 2.47, 16.87], [0.0, 0.0, 18.57], [2.14, 1.24, 20.54], [0.0, 2.47, 22.52], [2.14, 3.71, 24.22], [2.14, 1.24, 27.25], [0.0, 2.47, 28.95], [0.02, 0.02, 30.95], [2.02, 1.15, 32.89], [0.02, 2.38, 34.69], [-2.14, 3.71, 6.51], [0.0, 4.95, 8.2], [-2.14, 6.18, 10.17], [0.0, 7.42, 12.14], [0.0, 4.94, 13.84], [-2.14, 6.18, 16.87], [-2.14, 3.71, 18.57], [0.0, 4.94, 20.54], [-2.14, 6.18, 22.52], [0.0, 7.42, 24.22], [0.0, 4.94, 27.25], [-2.14, 6.18, 28.95], [6.41, 3.7, 30.94], [0.05, 5.01, 32.87], [-2.16, 6.18, 34.66], [4.29, 0.0, 6.51], [6.43, 1.24, 8.2], [4.28, 2.47, 10.17], [6.42, 3.71, 12.14], [6.42, 1.24, 13.84], [4.28, 2.47, 16.87], [4.28, 0.0, 18.57], [6.42, 1.24, 20.54], [4.28, 2.47, 22.52], [6.42, 3.71, 24.22], [6.42, 1.24, 27.25], [4.28, 2.47, 28.95], [0.01, 7.39, 30.95], [6.44, 1.27, 33.0], [4.34, 2.52, 34.64], [2.15, 3.71, 6.51], [4.29, 4.95, 8.2], [2.14, 6.18, 10.17], [4.28, 7.42, 12.14], [4.28, 4.94, 13.84], [2.14, 6.18, 16.87], [2.14, 3.71, 18.57], [4.28, 4.94, 20.54], [2.14, 6.18, 22.52], [4.28, 7.42, 24.22], [4.28, 4.94, 27.25], [2.14, 6.18, 28.95], [2.13, 3.71, 30.92], [4.41, 4.89, 32.9], [2.12, 6.18, 34.59], [3.92, 5.83, 58.37], [2.43, 1.82, 58.21], [3.86, 4.07, 58.21], [1.19, 4.19, 58.21], [5.35, 3.36, 57.3], [2.49, 3.36, 56.96], [5.36, 4.89, 55.95], [4.02, 2.61, 55.95], [6.67, 2.59, 55.95], [3.92, 0.89, 55.09], [5.35, 3.36, 54.53], [3.91, 4.35, 53.7], [0.93, 4.09, 53.7], [-1.64, 4.11, 53.7], [2.49, 3.36, 52.85], [3.92, 5.83, 52.24], [2.5, 4.85, 51.4], [1.2, 2.63, 51.4], [3.77, 2.61, 51.4], [5.35, 3.36, 50.57], [2.49, 3.36, 49.93], [5.34, 1.88, 49.11], [-1.92, 4.09, 49.11], [4.07, 4.11, 49.11], [3.92, 0.89, 48.26], [5.35, 3.36, 47.65], [3.93, 2.37, 46.81], [2.63, 5.1, 46.8], [5.2, 5.08, 46.8], [2.49, 3.36, 45.98], [3.92, 5.83, 45.34], [2.48, 1.88, 44.51], [3.78, 4.09, 44.52], [1.21, 4.11, 44.52], [5.35, 3.36, 43.67], [2.49, 3.36, 43.06], [5.36, 4.85, 42.21], [4.06, 2.63, 42.21], [6.63, 2.61, 42.21], [3.92, 0.89, 41.39], [5.36, 3.36, 40.75], [3.91, 4.31, 39.92], [0.97, 4.12, 39.92], [-1.69, 4.15, 39.89], [2.49, 3.37, 38.96], [3.93, 5.84, 38.53], [2.52, 4.92, 37.66], [1.14, 2.6, 37.66], [3.84, 2.56, 37.7], [5.34, 3.34, 37.1], [-0.36, 3.36, 58.37], [2.43, 6.77, 58.21], [-0.42, 1.6, 58.21], [5.48, 1.72, 58.21], [1.07, 0.89, 57.3], [6.78, 0.89, 56.96], [1.07, 2.42, 55.95], [8.3, 0.13, 55.95], [2.39, 0.12, 55.95], [3.92, 5.83, 55.09], [1.07, 0.89, 54.53], [-0.37, 1.88, 53.7], [5.21, 1.62, 53.7], [2.64, 1.64, 53.7], [6.77, 0.89, 52.85], [-0.36, 3.36, 52.24], [6.79, 2.37, 51.4], [5.48, 0.16, 51.4], [8.06, 0.14, 51.4], [1.07, 0.89, 50.57], [6.78, 0.89, 49.93], [-3.23, 6.82, 49.11], [2.36, 1.62, 49.11], [-0.22, 1.64, 49.11], [3.92, 5.83, 48.26], [1.06, 0.89, 47.65], [3.93, 7.32, 46.81], [6.91, 2.63, 46.8], [0.92, 2.61, 46.8], [6.78, 0.89, 45.98], [-0.36, 3.36, 45.34], [2.48, 6.82, 44.51], [-0.5, 1.62, 44.52], [5.49, 1.64, 44.52], [1.07, 0.89, 43.67], [6.77, 0.89, 43.06], [1.08, 2.37, 42.21], [8.34, 0.16, 42.21], [2.35, 0.14, 42.21], [3.92, 5.83, 41.38], [1.06, 0.88, 40.75], [-0.38, 1.83, 39.9], [5.27, 1.63, 39.92], [2.6, 1.67, 39.93], [6.77, 0.89, 38.91], [-0.36, 3.37, 38.53], [6.82, 2.46, 37.59], [5.39, 0.15, 37.62], [8.11, 0.07, 37.59], [1.04, 0.91, 37.07], [3.92, 0.89, 58.37], [-1.85, 4.3, 58.21], [-0.42, 6.55, 58.21], [-3.09, 6.66, 58.21], [1.07, 5.83, 57.3], [-1.79, 5.83, 56.96], [1.07, 7.36, 55.95], [-0.26, 5.08, 55.95], [2.39, 5.06, 55.95], [-0.36, 3.36, 55.09], [1.07, 5.83, 54.53], [-0.37, 6.82, 53.7], [-3.35, 6.57, 53.7], [2.64, 6.59, 53.7], [-1.79, 5.83, 52.85], [3.92, 0.89, 52.24], [-1.78, 7.32, 51.4], [5.48, 5.1, 51.4], [-0.51, 5.08, 51.4], [1.07, 5.83, 50.57], [-1.79, 5.83, 49.93], [1.05, 4.35, 49.11], [2.36, 6.57, 49.11], [-0.22, 6.59, 49.11], [-0.36, 3.36, 48.26], [1.06, 5.83, 47.65], [-0.35, 4.85, 46.81], [2.63, 0.16, 46.8], [5.2, 0.14, 46.8], [-1.79, 5.83, 45.98], [3.92, 0.89, 45.34], [-1.8, 4.35, 44.51], [-0.5, 6.57, 44.52], [-3.07, 6.59, 44.52], [1.07, 5.83, 43.67], [-1.79, 5.83, 43.06], [1.08, 7.32, 42.21], [-0.23, 5.1, 42.21], [2.35, 5.08, 42.21], [-0.36, 3.36, 41.38], [1.06, 5.84, 40.75], [-0.39, 6.76, 39.9], [-3.3, 6.59, 39.89], [2.6, 6.62, 39.9], [-1.79, 5.83, 38.89], [3.91, 0.88, 38.55], [-1.77, 7.43, 37.59], [5.39, 5.07, 37.58], [-0.45, 5.02, 37.57], [1.08, 5.85, 37.12]], "largest_force_eV_per_A": 0.057}, "notes_on_the_results": {"warnings": ["Over the whole zone, and with spin–orbit coupling, HSE06 leaves Sb₂Te₃ next to no gap, so it has no band edges to line up."], "why_null": "Values of hse06_gap_eV, bare_ionisation_energy_eV, bare_electron_affinity_eV, valence_offset_eV, conduction_offset_eV and alignment that aren't known to be sound are left out."}, "run_times": ["structure search with the learned potential PET-MAD and D3 (210 atoms): 611 s on 16 vCPUs (AMD EPYC).", "r²SCAN+rVV10 potentials and edges of a bulk crystal in our DFT code, 2 runs (5 to 10 atoms): 5 to 8 s each on 16 vCPUs (AMD EPYC).", "HSE06 band edges of a bulk crystal in our DFT code, 2 runs (5 to 10 atoms): 10 to 16 s each on 16 vCPUs (AMD EPYC).", "r²SCAN+rVV10 relaxation of a slab in our DFT code, 4 runs (60 to 210 atoms): 42 to 4,113 s each on 16 vCPUs (Intel Xeon).", "r²SCAN+rVV10 single point of a slab in our DFT code, 3 runs (60 to 210 atoms): 35 to 762 s each on 16 vCPUs (AMD EPYC, Intel Xeon).", "HSE06 band edges of Sb₂Te₃, at listed points and over the zone, in our DFT code (5 atoms): 10 s on 16 vCPUs (AMD EPYC).", "HSE06 band edges of Sb₂Te₃ over the zone, without and with spin–orbit coupling, each started from r²SCAN, in our DFT code (5 atoms): 398 s on 16 vCPUs (Intel Xeon).", "HSE06 band edges of Fe₂O₃, at listed points and over the zone, in our DFT code (10 atoms): 29 s on 16 vCPUs (AMD EPYC)."]}